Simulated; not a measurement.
{"formula": "Pd2IrS2", "space_group": "Ibam", "property": "Bader charges", "method": {"name": "r²SCAN, with Bader's analysis of the density", "program": "our DFT code", "known_error": "In our tests on over 100 crystals, our DFT code's and VASP's mean charges of an element differed by 0.01 e in the median, and by about 0.3 e at most, in perchlorates, where our DFT code's match a calculation with all the electrons."}, "notes": ["A Bader charge is not an oxidation state: in a salt it's usually smaller, and in an alloy it also counts how the atoms share the space.", "Our own script averages the atoms' charges, and gives any maximum of the density on a bond between two like atoms of a non-metal or metalloid to those atoms.", "Electrons between the atoms, as in an electride, count as an atom's unless the density has a maximum there.", "The values leave out spin–orbit coupling."], "structure": {"cell": {"a": 5.858, "b": 10.057, "c": 5.328}, "sites": [["Ir", "4a", 0, 0, 0.25], ["Pd", "8j", 0.1073, 0.3798, 0], ["S", "8j", 0.2145, 0.1451, 0]], "relaxed_in": "r²SCAN", "starting_structure": "a guess, made by putting other elements into a known structure and scaling its cell"}, "values": {"mean_charges_e": {"Pd": 0.21, "Ir": 0.21, "S": -0.32}, "mean_basin_volumes_Å3": {"Ir": 15.6, "Pd": 15.8, "S": 15.6}}, "ground_state": {"method": "r²SCAN", "program": "our DFT code", "energy_above_hull_meV_per_atom": 173, "magnetic_order": "none"}, "run_times": {"this_property": ["Our DFT code, r²SCAN single point with Bader charges (10 atoms, 600 k-points): 27 s on 4 vCPUs (AMD EPYC)."]}}